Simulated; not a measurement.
{"formula": "Sr3Sn2", "space_group": "P4_32_12", "property": "Bader charges", "method": {"name": "r²SCAN, with Bader's analysis of the density", "program": "our DFT code", "known_error": "In our tests on over 100 crystals, our DFT code's and VASP's mean charges of an element differed by 0.01 e in the median, and by about 0.3 e at most, in perchlorates, where our DFT code's match a calculation with all the electrons."}, "notes": ["A Bader charge is not an oxidation state: in a salt it's usually smaller, and in an alloy it also counts how the atoms share the space.", "Our own script averages the atoms' charges, and gives any maximum of the density on a bond between two like atoms of a non-metal or metalloid to those atoms.", "The values leave out spin–orbit coupling."], "structure": {"cell": {"a": 6.43, "c": 17.091}, "sites": [["Sr", "4a", 0.1727, 0.1727, 0], ["Sr", "8b", 0.0903, 0.3449, 0.3879], ["Sn", "8b", 0.0915, 0.179, 0.7995]], "relaxed_in": "r²SCAN", "starting_structure": "a guess, made by putting other elements into another crystal's structure, and relaxing or resizing it with learned potentials"}, "values": {"mean_charges_e": {"Sr": 1.28, "Sn": -1.91}, "mean_basin_volumes_Å3": {"Sr": 23.4, "Sn": 53.2}}, "ground_state": {"method": "r²SCAN", "program": "our DFT code", "energy_above_hull_meV_per_atom": 28, "magnetic_order": "none"}, "notes_on_the_results": {"notes": ["The remaining notes are on the crystal's structure and ground state.", "At its size, the gap in r²SCAN is typically 20 to 40% too narrow, by our tests, and can be under half the real one."]}, "run_times": {"this_property": ["Our DFT code, r²SCAN single point with Bader charges (20 atoms, 64 k-points): 63 s on 4 vCPUs (Intel Xeon)."]}}